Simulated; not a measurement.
{"formula": "Cs2RbGdF6", "space_group": "P2_1/c", "property": "effective masses", "method": {"name": "r²SCAN without spin–orbit coupling or phonons, as the bare bands' conductivity masses, averaged over each edge's carriers at 300 K", "program": "The DFT code and BoltzTraP2 26.3.1"}, "notes": ["A carrier's mass is the harmonic mean over directions.", "The distance to the next band is the least at one k-point, among the states within 0.1 eV of the edge.", "A density-of-states mass is that of one band with both spins which would hold as many carriers.", "Spin–orbit coupling on its heavy atoms can change the masses markedly.", "The moments are held in their order, which a real crystal may have lost at 300 K. Another order, even of nearly the same energy, can halve or double a heavy mass.", "Values are capped at 50 mₑ. A heavier mass is only rough, and the interpolation's noise can make it far too light.", "Coordinates of k are in the reciprocal axes of the conventional cell.", "The remaining notes are on the crystal's structure and ground state.", "The gap of a halide in r²SCAN is typically 25 to 35% too narrow, by our tests.", "r²SCAN can choose the wrong magnetic order, or give one to a crystal that really has none."], "caution": "Some of these results are doubtful; see the notes after them.", "values": {"electron_mass_mₑ": "over 50", "electron_masses_by_direction_mₑ": {"at 2° from the normal to the bc plane": "over 50", "across that direction": "over 50"}, "electron_density_of_states_mass_mₑ": 26, "effective_density_of_conduction_states_at_300_K_per_cm3": 3.3e+21, "conduction_bottom_at": "zone-boundary point k = (0.5, 0, 0)", "distance_to_the_next_conduction_band_of_its_spin_eV": 0.0, "distance_to_the_conduction_bottom_of_the_other_spin_eV": 0.04, "hole_mass_mₑ": 20, "hole_masses_by_direction_mₑ": {"along b": 19, "at 2° from a": 20, "at 2° from the normal to the ab plane": 22}, "hole_density_of_states_mass_mₑ": 21, "effective_density_of_valence_states_at_300_K_per_cm3": 2.5e+21, "valence_top_at": "Γ", "distance_to_the_next_valence_band_of_its_spin_eV": 0.0, "distance_to_the_valence_top_of_the_other_spin_eV": 0.85}, "structure": {"cell": {"a": 6.833, "b": 6.906, "c": 11.824, "beta": 125.2}, "sites": [["Cs", "4e", 0.2583, 0.0336, 0.7495], ["Rb", "2a", 0, 0, 0], ["Gd", "2d", 0.5, 0, 0.5], ["F", "4e", 0.2009, 0.0282, 0.2777], ["F", "4e", 0.2791, 0.6895, 0.0365], ["F", "4e", 0.3605, 0.2433, 0.0461]], "relaxed_in": "r²SCAN", "starting_structure": "a guess, made by putting other elements into another crystal's structure, and relaxing or resizing it with learned potentials"}, "ground_state": {"method": "r²SCAN", "program": "dft", "energy_above_hull_meV_per_atom": 0, "magnetic_order": "ferromagnetic", "kind_of_order_is_decided_in_this_method": false}, "notes_on_the_results": {"notes": ["Electrons, whose edge lies at the zone-boundary point k = (0.5, 0, 0): 780 mₑ at 2° from the normal to the bc plane and 1200 across that direction, with a harmonic mean of 1000. Their density-of-states mass, that of one band with both spins which would hold as many carriers as all their valleys do, is 25.7 mₑ. At the edge's own wavevector, the next band of its spin lies 0.01 eV higher. Among the states within 0.1 eV of the edge, that vertical distance falls to zero. The other spin's edge lies about 0.04 eV higher.", "HSE06 puts the conduction bottom at Γ, so the electrons' masses may differ from these.", "The conduction bottom is probably gadolinium's empty 4f level, as it chiefly was in 161 of the 162 similar crystals with such heavy electrons whose edges we analysed. The electrons' masses then depend strongly on where that level falls, and in one repeat a second code's was nearly three times as heavy.", "A check of the slopes at some points suggests that the interpolation makes the holes about 10% too heavy.", "The remaining notes are on the crystal's structure and ground state.", "Learned potentials relaxed some other structures of this formula and put them higher, and DFT didn't calculate them, so one may still be lower.", "The magnetic order is undecided, since the lowest states are too close to rank with confidence."], "on_the_method": {"known_error": "We have no test on magnets or on bands as narrow as its electrons' and holes', whose masses depend strongly on the functional, and whose real carriers often hop as small polarons."}}, "run_times": {"this_property": ["r²SCAN single point with band energies, 5 runs (20 atoms, 96 k-points, spin-polarised): from 22 s (bands at 39 k-points) to 63 s (bands at 320 k-points) on 16 vCPUs (AMD EPYC), summing to 3.5 min.", "BoltzTraP2, band interpolation and Boltzmann transport (20 atoms, 28 bands, 347 irreducible k-points): 8 s on 4 vCPUs (AMD EPYC).", "Together these used 57 vCPU-minutes."]}}